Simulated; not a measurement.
{"formula": "Mg2Ag7", "space_group": "Cmcm", "property": "Bader charges", "method": {"name": "r²SCAN, with Bader's analysis of the density", "program": "our DFT code", "known_error": "In our tests on over 100 crystals, our DFT code's and VASP's mean charges of an element differed by 0.01 e in the median, and by about 0.3 e at most, in perchlorates, where our DFT code's match a calculation with all the electrons."}, "notes": ["Sites are numbered by element in the order of the structure's list, and are given only where an element's atoms differ by 0.05 e or more.", "A Bader charge is not an oxidation state: in a salt it's usually smaller, and in an alloy it also counts how the atoms share the space.", "Our own script averages the atoms' charges, and gives any maximum of the density on a bond between two like atoms of a non-metal or metalloid to those atoms.", "Electrons between the atoms, as in an electride, count as an atom's unless the density has a maximum there."], "values": {"mean_charges_e": {"Mg": 1.56, "Ag": -0.45}, "charges_of_unlike_sites_e": {"Ag1": -0.28, "Ag2": -0.27, "Ag3": -0.57}, "mean_basin_volumes_Å3": {"Mg": 6.3, "Ag": 20.7}}, "structure": {"cell": {"a": 8.785, "b": 5.024, "c": 14.262}, "sites": [["Mg", "8f", 0, 0.1862, 0.088], ["Ag", "4c", 0, 0.5196, 0.25], ["Ag", "8g", 0.1684, 0.0139, 0.25], ["Ag", "16h", 0.1653, 0.3181, 0.5819]], "relaxed_in": "r²SCAN", "starting_structure": "a guess, made by putting other elements into another crystal's structure, and relaxing or resizing it with learned potentials"}, "ground_state": {"method": "r²SCAN", "program": "our DFT code", "energy_above_hull_meV_per_atom": 14, "magnetic_order": "none"}, "run_times": {"this_property": ["Our DFT code, r²SCAN single point with Bader charges (18 atoms, 300 k-points): 15 s on 16 vCPUs (AMD EPYC)."]}}